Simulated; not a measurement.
{"film": "amorphous InGaZnO₄ (cooled at 270 K/ps)", "defect": "one H in an oxygen vacancy", "series": "Single H atoms in oxygen vacancies in amorphous InGaZnO₄ (cooled at 270 K/ps), from site to site", "method": "Plane-wave PAW DFT in our DFT code, at the one k-point (¼, ¼, ¼) and at the film's own fixed lattice. r²SCAN found the structures, with the middle of a smooth cutoff at 330 eV in the searches and then at 540 eV. HSE06, DD-PBE0 and HISS are single points at those structures, at 510 eV. DD-PBE0 has 1/ε∞ = 0.279 of exact exchange, by the film's calculated ε∞, and HISS is a double range-separated hybrid. An even number of electrons was relaxed without spin, and then tested for a lower magnetic state in r²SCAN, but in the hybrids only at saddles with a narrow gap. \"HSE06, relaxed\" is no single point, but has each structure converged again in HSE06. At each charge DFT relaxed starting structures about the site, and for a full shell that stayed there a learned potential proposed more. The lowest form at the site was taken, which needn't be the lowest in the cell. Where hops were searched, it then settled, step by step, into any lower minimum that it reaches with its electrons kept, either over less than 0.2 eV or, if that minimum is no hop away, by a way no higher than its lowest hop. Values are for the settled form unless they say otherwise. Only forms with the H on metal were searched, and a hydroxyl beside trapped electrons may lie lower. Further electrons count as the defect's if a metal within 4.2 Å of the H has a good share of them, so their trap may be a new bond beside it. Some starts at −1 moved metals or an O by 1 to 3 Å to make room for one, and how fast such a form arises is unknown. The learned potential followed up only the first round of those starts, and only where that gave a new or lower form. A hop moves an O or H by over 1.5 Å to another site, or changes what an H is bonded to. It keeps any trapped electrons at every minimum and saddle on its way, and in r²SCAN has a barrier back of at least 0.15 eV. Its barrier is r²SCAN's highest saddle over the start, with no zero-point energy or correction for images. Where it has several, those within 0.1 eV of that one were tested too, and some lower ones, as where its prefactor is large. Its rate adds the waiting time over any of them that lengthens the wait by a quarter or more in some method. An untested one may still be the slowest. A rate is along that one way, and counts no time in any minimum but the start. A hop's end may fall further. A single hop may be undone, so these aren't the activation energies of diffusion. Climbing-image nudged elastic bands (NEBs) ran towards the likeliest neighbouring minima. A saddle was sought at each hump, and any that converged was relaxed down both sides, until saddles, or NEBs with no hump, joined the two ends, or a few rounds had run. The lowest hops found are given, with each sort of end in turn. Rates are from harmonic transition-state theory with quantum modes and no thermal expansion, times Skodje and Truhlar's tunnelling factor for a parabolic barrier. A prefactor is one saddle's rate divided by exp(−barrier/kT), so it includes the zero-point energy, which the barrier leaves out. Every method's rate has r²SCAN's prefactor, in which any other mode within 15 cm⁻¹ of zero counts as 15. The modes are the whole cell's, at the lower cutoff. Structures and charges are r²SCAN's. In, Ga and Zn count as bonded to O within 2.65, 2.35 and 2.5 Å, and to H within 2.45, 2.2 and 2.25. A bond to O is broken or made if it passes that by 0.15 Å on both sides. Coordinates are in Å from the O, the vacant site, the H or the middle of two H.", "film's_making": "The film is modelled by 8 cubic, periodic and stoichiometric cells of 168 atoms, with no surface and no hydrogen of their own. A learned potential cooled each from a melt, at 270 K/ps from 1,900 to 700 K, at no pressure. r²SCAN relaxed the cells to zero pressure, though a cube keeps a shear stress of about 1 GPa, and aged them: it put a vacancy (neutral, and +2) or a proton at each O, or a hydride beside each metal atom, relaxed, undid that and relaxed again, and kept any form that was over 0.04 eV lower with no O–O or metal–metal bond. A wider search can still find lower ones. A sputtered or ALD film isn't made so, and its structure may differ.", "known_errors": "At 34 sites r²SCAN's search was repeated with twice the effort and another seed. Of their 50 lowest barriers, 37 stayed within 0.05 eV. The rest moved by a median of 24%, and three several-fold, mostly as the defect began in another form. At the full cutoff and with opposite finite differences, 12 hops' r²SCAN prefactors moved by 0.08 of a decade (root mean square; 20%), but the harmonic approximation itself wasn't tested. Converged again in cells eight times as large, in r²SCAN at the lower cutoff, 61 barriers moved by 0.10 eV (root mean square; 12% of their mean), and most where the defect rearranges the film widely. Nine more had saddles whose filled level lay over r²SCAN's conduction edge or within 0.3 eV of it, and at least four of those ionised. Even with their electrons kept at the defect, the nine fell by 25% on average (17% in HSE06 at those structures), and two by over 75%. At the same structures, 31 r²SCAN barriers differed in VASP by 0.05 eV (root mean square; 6%). Against the RPA at the same structures, 36 barriers of defects with H were on average 12% lower in r²SCAN, and 7 to 8% in HSE06 and DD-PBE0, while HISS's scattered by 12%. For 24 of bare vacancies, the root mean square difference was 5% in HSE06 and DD-PBE0, 10% in r²SCAN and 14% in HISS.", "lab_check": "We found no measured barrier or rate that is known to be this defect's, so these values are unchecked. Models of films' anneals and transistors' drift that were built on like calculations have missed their tests against measurements.", "cell": {"atoms": "In24 Ga24 Zn24 O96", "side_Å": 12.96, "film's_density_g/cm³": 5.75}, "site": "cell 8, site 156 (In2Zn2), an O that was chosen at random, apart from its cell's others", "charges": [{"charge": "+1", "start": {"vacant_O_site_in_the_perfect_film": {"its_metals_(and_how_many_O_each_has)": "Zn at 1.93 Å (4 O), Zn at 1.94 Å (4 O), In at 2.14 Å (5 O), In at 2.26 Å (6 O)", "Bader_charge_e": -1.3, "electron's_potential_energy_over_the_mean_at_O_eV": 0.6}, "hydrogen_is": "H on metal", "hydrogen": [{"nearest_O_Å": 2.581, "its_metals": "Zn at 1.66 Å (3 O), Zn at 1.71 Å (3 O)", "Bader_charge_e": -0.45}]}, "search": "36 relaxations at neighbouring places, 19 NEBs and 26 saddles", "ionising": "It can give electrons to the conduction band, as it becomes a hydroxyl. In r²SCAN the lowest such way found has its top 1.62 eV over the start. That is only an upper bound, and has no rate, since the band lies well over its true edge at this k-point.", "hops": [{"hop": "from H on metal to a hydroxyl", "saddles_on_the_way": 1, "H_moves_Å": [2.62], "film's_change": {"furthest_move": "Zn by 0.92 Å", "move_over_0.5_Å": "2 Zn", "bonds_broken": "1 Zn–O", "bonds_made": "2 Zn–O"}, "saddle": {"its_unstable_mode_moves_most": "H", "hydrogen": [{"nearest_O_Å": 1.398, "next_O_Å": 2.6, "between_those_O_Å": 2.85, "nearest_O's_metals": "Ga at 1.92 Å (4 O), Zn at 1.95 Å (4 O), Zn at 2.18 Å (5 O)", "its_metals": "Zn at 1.72 Å (4 O), Zn at 1.87 Å (3 O)", "Bader_charge_e": -0.01}], "atoms_within_3.5_Å_of_the_moving_H_xyz": "H 0.00 0.00 0.00; O -1.25 0.17 0.61; Zn 0.73 0.84 -1.31; Zn 1.63 -0.71 0.57; Ga -0.51 1.81 1.28; Zn -1.29 -1.98 0.96; O 0.51 -1.60 2.00; O 0.49 2.86 0.09; O 0.52 1.28 2.69; O -0.86 1.43 -2.53; O 1.97 -2.30 -0.62; Zn -3.10 0.19 0.01; O 0.98 -0.49 -2.92; O -1.70 -2.55 -0.87; Ga 0.14 -0.39 3.42", "imaginary_wavenumber_cm⁻¹": 1106}, "end": {"hydrogen_is": "a hydroxyl", "hydrogen": [{"nearest_O_Å": 0.971, "next_O_Å": 2.57, "between_those_O_Å": 3.3, "nearest_O's_metals": "Ga at 2.01 Å (4 O), Zn at 2.10 Å (5 O), Zn at 2.30 Å (5 O)", "Bader_charge_e": 0.55}], "trapped_electrons": {"of_the_highest_filled_level": "Zn with 4 O has 21% (and gains 0.61 e), Zn with 3 O has 19% (and gains 0.42 e)", "closest_of_those_metals": "Zn–Zn at 2.48 Å, against 3.09 in the perfect film"}}, "end_over_the_start_eV": {"r²SCAN": 0.86, "HSE06": 0.85, "DD-PBE0": 0.91, "HISS": 1.13, "HSE06, relaxed": 0.83}, "barrier_eV": {"r²SCAN": 1.53, "HSE06": 1.59, "DD-PBE0": 1.64, "HISS": 1.8, "HSE06, relaxed": 1.57}, "barrier's_range_across_methods": {"eV": 0.27, "percent_of_their_mean": 16}, "zero-point_change_eV": -0.08, "rates": {"100 °C": {"prefactor_THz": 400.0, "log10_of_the_rate_per_second": {"r²SCAN": -6.1, "HSE06": -6.8, "DD-PBE0": -7.5, "HISS": -9.7, "HSE06, relaxed": -6.6}, "range_in_decades": 3.6, "H's_rate_over_D's": 3.0}, "250 °C": {"prefactor_THz": 170.0, "log10_of_the_rate_per_second": {"r²SCAN": -0.5, "HSE06": -1.1, "DD-PBE0": -1.5, "HISS": -3.1, "HSE06, relaxed": -0.9}, "range_in_decades": 2.6, "H's_rate_over_D's": 2.0}, "400 °C": {"prefactor_THz": 120.0, "log10_of_the_rate_per_second": {"r²SCAN": 2.6, "HSE06": 2.2, "DD-PBE0": 1.8, "HISS": 0.6, "HSE06, relaxed": 2.3}, "range_in_decades": 2.0, "H's_rate_over_D's": 1.7}}}, {"hop": "H moves among the metals", "saddles_on_the_way": 1, "H_moves_Å": [2.98], "film's_change": {"furthest_move": "O by 1.51 Å", "move_over_0.5_Å": "2 O, 2 Zn and 1 Ga", "bonds_broken": "2 In–O and 1 Zn–O", "bonds_made": "2 In–O and 1 Zn–O"}, "saddle": {"its_unstable_mode_moves_most": "H", "hydrogen": [{"nearest_O_Å": 2.497, "its_metals": "In at 1.76 Å (4 O)", "Bader_charge_e": -0.37}], "atoms_within_3.5_Å_of_the_moving_H_xyz": "H 0.00 0.00 0.00; In -0.16 0.63 -1.64; Ga 2.00 -0.93 -0.16; O 2.30 0.87 -0.45; O -2.22 0.90 -0.79; O 1.07 -2.07 0.97; O 1.38 -1.37 -1.89; Zn 1.90 1.58 1.30; Zn -0.61 -2.71 0.62; O -2.17 -0.78 1.88; Ga -3.15 -0.18 0.42", "imaginary_wavenumber_cm⁻¹": 102}, "end": {"hydrogen_is": "H on metal", "hydrogen": [{"nearest_O_Å": 2.477, "its_metals": "Zn at 1.72 Å (3 O), In at 1.86 Å (4 O)", "Bader_charge_e": -0.39}]}, "end_over_the_start_eV": {"r²SCAN": 1.59, "HSE06": 1.75, "DD-PBE0": 1.8, "HISS": 2.0}, "barrier_eV": {"r²SCAN": 1.77, "HSE06": 1.84, "DD-PBE0": 1.87, "HISS": 2.03, "HSE06, relaxed": 1.84}, "barrier's_range_across_methods": {"eV": 0.26, "percent_of_their_mean": 14}, "zero-point_change_eV": -0.06, "rates": {"100 °C": {"prefactor_THz": 190.0, "log10_of_the_rate_per_second": {"r²SCAN": -9.7, "HSE06": -10.6, "DD-PBE0": -11.0, "HISS": -13.2, "HSE06, relaxed": -10.6}, "range_in_decades": 3.5, "H's_rate_over_D's": 1.2}, "250 °C": {"prefactor_THz": 150.0, "log10_of_the_rate_per_second": {"r²SCAN": -2.9, "HSE06": -3.6, "DD-PBE0": -3.9, "HISS": -5.4, "HSE06, relaxed": -3.6}, "range_in_decades": 2.5, "H's_rate_over_D's": 1.2}, "400 °C": {"prefactor_THz": 140.0, "log10_of_the_rate_per_second": {"r²SCAN": 0.9, "HSE06": 0.3, "DD-PBE0": 0.1, "HISS": -1.1, "HSE06, relaxed": 0.4}, "range_in_decades": 1.9, "H's_rate_over_D's": 1.1}}, "notes": ["At the end, relaxing in HSE06 led to another structure, with a move of 0.9 Å, so that has no value.", "In HISS there is little or no barrier back, so the end wouldn't last."]}, {"hop": "H moves among the metals", "saddles_on_the_way": 1, "H_moves_Å": [4.0], "film's_change": {"furthest_move": "O by 1.21 Å", "move_over_0.5_Å": "3 O, 3 Zn and 1 In", "bonds_broken": "2 Zn–O", "bonds_made": "1 Ga–O and 4 Zn–O"}, "saddle": {"its_unstable_mode_moves_most": "H", "hydrogen": [{"nearest_O_Å": 2.363, "its_metals": "Ga at 1.68 Å (4 O), Zn at 1.83 Å (3 O)", "Bader_charge_e": -0.45}], "atoms_within_3.5_Å_of_the_moving_H_xyz": "H 0.00 0.00 0.00; Ga 0.39 0.01 1.63; Zn 0.17 -1.69 -0.67; O -0.57 -2.04 1.05; O 1.74 1.27 0.99; O -0.22 -0.63 -2.39; Zn -1.85 1.66 0.68; O -1.12 0.91 2.27; O -0.61 2.67 -0.60; In -0.71 1.49 -2.52; Zn 0.92 2.99 0.70; Zn -2.53 -1.92 0.60; O 1.68 -2.20 -1.82; O -2.59 -1.58 -1.36; Ga 1.65 -0.52 -2.85; O 1.31 -0.66 3.10", "imaginary_wavenumber_cm⁻¹": 81}, "end": {"hydrogen_is": "H on metal", "hydrogen": [{"nearest_O_Å": 2.532, "its_metals": "Zn at 1.69 Å (4 O), In at 1.91 Å (5 O)", "Bader_charge_e": -0.43}]}, "end_over_the_start_eV": {"r²SCAN": 1.03, "HSE06": 0.93, "DD-PBE0": 0.92, "HISS": 0.92, "HSE06, relaxed": 0.91}, "barrier_eV": {"r²SCAN": 1.88, "HSE06": 1.82, "DD-PBE0": 1.84, "HISS": 1.92}, "barrier's_range_across_methods": {"eV": 0.09, "percent_of_their_mean": 5}, "zero-point_change_eV": -0.04, "rates": {"100 °C": {"prefactor_THz": 1700.0, "log10_of_the_rate_per_second": {"r²SCAN": -10.1, "HSE06": -9.4, "DD-PBE0": -9.6, "HISS": -10.6}, "range_in_decades": 1.2, "H's_rate_over_D's": 1.1}, "250 °C": {"prefactor_THz": 1700.0, "log10_of_the_rate_per_second": {"r²SCAN": -2.9, "HSE06": -2.4, "DD-PBE0": -2.5, "HISS": -3.2}, "range_in_decades": 0.9, "H's_rate_over_D's": 1.1}, "400 °C": {"prefactor_THz": 1600.0, "log10_of_the_rate_per_second": {"r²SCAN": 1.1, "HSE06": 1.6, "DD-PBE0": 1.5, "HISS": 0.9}, "range_in_decades": 0.7, "H's_rate_over_D's": 1.1}}, "notes": ["At the saddle, relaxing in HSE06 led to another structure, with a move of 0.8 Å, so that has no value.", "Its prefactor is unusually large, as the modes are much softer at the saddle. The harmonic rate may be too high."]}]}], "note_on_the_runs": "A run of rough relaxations has up to four, with the time of all and the steps of the longest.", "run_times": ["rough r²SCAN relaxations of a search, in our DFT code, 9 runs (168 atoms): 343 to 698 s each on 8 vCPUs (AMD EPYC, Intel Xeon).", "rough r²SCAN bands, with their saddles and descents, in our DFT code, 19 runs (168 atoms): 103 to 2,234 s each on 8 vCPUs (AMD EPYC).", "r²SCAN saddle search and single point, in our DFT code, 4 runs (168 atoms): 281 to 331 s each on 8 vCPUs (AMD EPYC, Intel Xeon).", "single points in HSE06, DD-PBE0, HISS, with the search for lower states, in our DFT code, 6 runs (168 atoms): 37 to 51 s each on one H200.", "HSE06 saddle search and single point, in our DFT code, 2 runs (168 atoms): 32 to 38 s each on one H200.", "r²SCAN relaxation and single point, in our DFT code, 3 runs (168 atoms): 197 to 227 s each on 8 vCPUs (AMD EPYC).", "HSE06 relaxation and single point, in our DFT code, 3 runs (168 atoms): 23 to 32 s each on one H200.", "the whole cell's rough r²SCAN force constants, by finite differences, in our DFT code, 3 runs (168 atoms): 164 to 205 s each on one H200.", "HSE06 saddle search and single point, in our DFT code (168 atoms): 86 s on one H100.", "the whole cell's rough r²SCAN force constants, by finite differences, in our DFT code (168 atoms): 203 s on one H100."]}